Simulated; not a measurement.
{"property": "local vibrational modes of a defect", "host": "silicon", "formula": "Si", "defect": "As on a site of Si paired with an interstitial Si", "symbol": "As_Si–Si_i", "charge": "+1", "space_group_of_the_host": "Fd-3m", "series": ["Local modes of an interstitial Si paired with another defect, in silicon", "Local modes of As_Si–Si_i in silicon, by charge", "Local modes of As_Si–Si_i(+1) across hosts"], "method": "Every value is calculated by DFT, and not measured, in the plane-wave PAW program VASP 6.6.1, and is in the meta-GGA r²SCAN unless it's under another method's name. The cell has 216 sites, on the lattice of r²SCAN in our DFT code, with one mean-value k-point, a cutoff of 500 eV and the PAW files As_GW and Si. Its charge has a uniform background, and its forces no correction for that. Each run began with a rough one in PBEsol, from neutral atoms, whose mismatch in charge can set off a BRMIX warning there. The form and spin that it starts from were the lowest at this charge in HSE06, in a search of many sites, shapes and spins in our DFT code, on an earlier build, in which this charge is stable for some Fermi levels. That leaves out states whose carrier spreads into the host's bands. Such a search misses a lower form in about 4% of cases. r²SCAN relaxed that start, and moved the light atom (Si#1) by ±0.02 Å along three axes. The other force constants began as the perfect supercell's in r²SCAN, with guessed springs for new bonds. Those that a local mode needs were then calculated, by further moves along it, until at least 95% of it lay along calculated moves. That analysis is by our own code. To compare methods, r²SCAN, the screened hybrid HSE06 and the GGAs PBEsol and RPBE were each set to relax the defect in a cell of 64 sites with one k-point, and to move one light atom there along its stiffest axis. All keep that one lattice. Each method's own would change its values. There is no dispersion term, spin–orbit coupling, temperature or zero-point expansion of the lattice.", "lab_check": "For modes of heavier atoms, r²SCAN passed a check against 45 measured lines in semiconductors, with none in an oxide. It found no mode for one. Its harmonic values of the rest were 2.0% off on average and 9% at worst, and its changes between defects in one host were 8% off, with the right sign in 269 of the 270 that were over 3%. HSE06 was about 2% off, and PBEsol and RPBE 3 to 4% too low. Over both H and heavier atoms, 45 isotope shifts were 4.6% off. Most of the measured lines were read in abstracts, reviews and tables, and no mode in a gap of the host's bands was among them.", "known_error": "In four defects in silicon, a 2×2×2 k-mesh changed the local modes in this cell by at most 1.3%. But it changed the two of H beside Pt by 6% and 25%, and H beside Ag didn't converge on it, so a defect with a deep level and a soft bond can be much further off. Harder PAW files at 950 eV changed 115 defects' modes by 0.5% on average and 7% at most. Moving every atom changed three defects' by at most 0.2%. A mode near a band's edge can count as local in one cell and not in another, and one can be missed if it's weakly localised, above all in a gap, or if it lies mostly on a displaced neighbour. Under 1,000 cm⁻¹ HSE06's values, which come from its forces, are now and then rough. ", "definitions": "A local mode here lies outside the perfect crystal's phonon bands (over 1% above their top, or in a gap and 2.5% clear of them), and has at least 30% of its kinetic energy on the light atoms and their neighbours. The defect's other atoms may have modes of their own, which are given apart, and only where they were calculated and lie over 2% above the bands. The point group is that of the atoms within about 3 Å of the defect, to 0.05 Å. Modes that it makes degenerate are given as one, at their mean, since the cell's shape and its k-points can split them, and can lower the point group too. Wavenumbers are harmonic unless they're called anharmonic, and are for each element's commonest isotope. Whether a mode shows in infrared absorption or Raman scattering isn't calculated. A light atom's force constants and own wavenumbers are with every other atom held, along its three principal axes, and aren't lines of a spectrum. Its quartiles are those of the wavenumbers among which its kinetic energy along that axis is shared once all atoms move. Inside the host's bands these are rough, since they rest mostly on the perfect crystal's force constants, and are no sharp lines. A small v is a vacancy.", "notes": ["In the search r²SCAN preferred a somewhat different structure, so in r²SCAN this one may be metastable.", "The partly guessed force constants suggest a further mode above the host's bands, on the defect's other atoms. It wasn't calculated, and may be false."], "structure_in_r²SCAN": {"shape": "One Si lies between the sites, with 6 Si at 2.32 to 2.84 Å and 1 As at 2.40 Å. One As lies between the sites, with 5 Si at 2.36 to 3.01 Å. A 4-fold site of Si is empty, 1.55 Å from the Si and 1.17 Å from the As. Those two atoms are 2.40 Å apart.", "point_group": "C1, but within 0.15 Å of Cs", "atoms_Å": {"Si#1": "0.000 0.000 0.000", "Si#2": "-0.558 2.181 -0.549", "As#3": "1.704 0.165 1.685", "Si#4": "-0.448 -0.756 2.489", "Si#5": "2.489 -0.783 -0.482", "Si#6": "-1.727 -1.966 0.884", "Si#7": "-1.876 0.782 -1.908", "Si#8": "0.940 -1.998 -1.790"}, "largest_force_left_eV/Å": 0.009}, "electrons_in_r²SCAN": {"net_spin_μB": 0, "least_gap_within_one_spin_at_the_k_point_eV": 0.65, "energies_of_other_net_spins_above_it_unrelaxed_with_64_sites_and_one_k_point_eV": {"2 μB": 0.77}}, "top_of_the_host's_phonon_bands_in_r²SCAN": "519 cm⁻¹, from the force constants of a perfect cell of 216 sites.", "local_modes": "In r²SCAN none was found about Si#1, whose motion is shared among the host's own modes, or only weakly localised.", "light_atoms_in_r²SCAN": [{"atom": "Si#1", "neighbours_Å": {"Si#2": 2.317, "As#3": 2.401, "Si#4": 2.64, "Si#5": 2.654, "Si#6": 2.762, "Si#7": 2.787, "Si#8": 2.843}, "principal_axes": [{"axis": "-0.47 0.76 -0.45", "force_constant_eV/Å²": 12.2, "own_wavenumber_cm⁻¹": 345, "quartiles_cm⁻¹": [170, 340, 430]}, {"axis": "0.40 0.64 0.66", "force_constant_eV/Å²": 5.67, "own_wavenumber_cm⁻¹": 235, "quartiles_cm⁻¹": [130, 230, 250]}, {"axis": "0.79 0.12 -0.60", "force_constant_eV/Å²": 4.58, "own_wavenumber_cm⁻¹": 211, "quartiles_cm⁻¹": [170, 210, 220]}]}], "own_wavenumber_of_Si#1_along_its_stiffest_axis": {"by_method_with_64_sites_and_one_k_point_cm⁻¹": {"r²SCAN": 362, "HSE06": 364, "PBEsol": 343, "RPBE": 348}, "methods'_range_as_%_of_their_mean": 6.0}, "bonds_by_method_with_64_sites_and_one_k_point_Å": {"Si#1–Si#2": {"r²SCAN": 2.3, "HSE06": 2.305, "PBEsol": 2.319, "RPBE": 2.317}}, "host_crystal": {"primitive_cell_Å": ["0.0000 2.7221 -2.7221", "-2.7221 -2.7221 0.0000", "0.0000 2.7221 2.7221"], "supercell_matrices": {"216 sites": [[-3, -6, -3], [-3, 0, 3], [-3, 0, -3]], "64 sites": [[-2, -4, -2], [-2, 0, 2], [-2, 0, -2]]}}, "run_times": ["r²SCAN relaxation, force constants and local modes, in VASP, in the main cell (217 atoms): 3,688 s on 32 vCPUs (AMD EPYC).", "r²SCAN relaxation and displacements, in VASP, in the small cell (65 atoms): 252 s on 16 vCPUs (AMD EPYC).", "HSE06 relaxation and displacements, in VASP, in the small cell (65 atoms): 486 s on 16 vCPUs (Intel Xeon).", "PBEsol relaxation and displacements, in VASP, in the small cell (65 atoms): 132 s on 16 vCPUs (AMD EPYC).", "RPBE relaxation and displacements, in VASP, in the small cell (65 atoms): 92 s on 16 vCPUs (AMD EPYC).", "r²SCAN single point at another spin, in VASP, in the small cell (65 atoms): 68 s on 16 vCPUs (Intel Xeon)."]}